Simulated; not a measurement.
{"title": "Electromigration barriers: the Re antisite with a vacancy in Al6Re", "crystal": {"formula": "Al6Re", "structure": "space group Cmcm", "space group": "Cmcm (63)", "r²SCAN conventional cell's edges in Å, and its angles": [7.59, 6.573, 8.999, 90.0, 90.0, 90.0]}, "method": "Plane-wave PAW DFT in our DFT code, in a periodic cell of 112 sites, at the perfect crystal's lattice at 0 K, with no spin–orbit coupling or zero-point energy. The learned potential PET-MAD proposed the starting structures, and gives none of the values. Structures and vibrations are r²SCAN's, without spin, with 0.25 eV of Gaussian smearing and k-points about 0.24 Å⁻¹ apart. Energies are single points on an interpolated mesh that is three times as fine, extrapolated from 0.15 eV of smearing to none, each with a search for lower electronic and magnetic states at 0.35 Å⁻¹. PBEsol and RPBE take those structures, scaled to their own volumes of the crystal. The smooth cutoff's middle is 420 eV in r²SCAN and 360 eV in the others. Each energy is corrected to zero pressure, by r²SCAN's stress and bulk modulus.", "lab_check": "This method missed its lab check. The main method differed from the measured values of 12 energies of vacancies' formation and migration by 12% on average; 5 elements' activation energies of self-diffusion by 3% on average; 5 elements' diffusion coefficients at high temperatures by a factor of 6.9 on average (all too low); 7 tracers' activation energies in compounds by 27% on average (5 too high); and 4 tracers' diffusion coefficients in compounds by a factor of 110 on average (all too low). Those are in Al, Co, Cu, Mo, MoSi2, Ni2Si, Ni3Al, NiAl, TiAl and W, and we found no firm value for Ru, Rh or Ir. Only the compounds' tracers were outside our limits. Compounds were taken as exactly stoichiometric, though a slight excess of one element can move their energies by more than these misses.", "our_tests": "In r²SCAN, in five or six crystals of high symmetry, cells of over twice the size moved 24 single defects' formation energies by 2% on average (0.13 eV at most), and 10 vacancies' barriers by 2% (0.08 eV). One of those cells' 9 searches for an interstitial missed its lowest form, by 0.2 eV. Denser k-points moved such energies by under 1% on average, and prefactors by up to threefold. A second search, on another potential, repeated 20 of 20 defects' barriers, and VASP's single points differed on 13 by under 1% on average (0.04 eV at most). A search can still miss a lower form or route. ", "about": "As this defect travels it carries 2 Al atoms the other way and 1 Re atom with it. A migration barrier is the highest saddle of the lowest route found on which the defect advances without end, over the lowest form that has the same atoms, which needn't lie on that route. How much it carries depends on its number too, so the activation energy adds its formation energy, with atoms taken from or given to the bulk. That is an effective energy at 300 °C, with the chemical potentials that the bulk's single defects set at the exact composition. Rates are from classical harmonic transition-state theory, with the forms in equilibrium with each other, and are poor for barriers under about 0.15 eV. All methods use r²SCAN's vibrations of all the free atoms, in which any mode under 1.0 THz counts as that, but for a saddle's unstable one. Diffusion is that of a walk on the listed hops. A hop with no prefactor of its own takes that of r²SCAN's limiting one, and a form with no vibrations of its own takes the entropy of r²SCAN's lowest. The walk's count of parallel paths can be threefold off. The temperatures stand for a working chip, an accelerated test and the hottest step in making its wiring, at zero pressure. The current's force isn't calculated here. Lengths are in Å, volumes in Å³, charges in e and moments in μB. Bader charges are rough, and are left out where the program found their basins unstable.", "search": {"about": "The potential tried hops of near atoms of either element into an empty site, and of two in a chain where one alone fell back. The defect had to stay within about 5 Å across, with at most three further misplaced atoms or empty sites. It sought no saddle over 7 eV. r²SCAN screened the likely hops by single points, and refined the lowest routes by climbing-image elastic bands.", "on the potential": {"forms": 163, "elastic bands": 856}, "in r²SCAN": {"single points": 10, "relaxations": 5, "elastic bands": 0}}, "effective formation energy of its lowest form, eV": {"r²SCAN": 3.13, "PBEsol": 3.03, "RPBE": 2.91, "spread": "0.22 eV, or 7% of their mean size"}, "binding energy of form 1 against its parts far apart (Al vacancy and Re on Al's site), in eV, positive if bound": {"r²SCAN": 0.05, "PBEsol": 0.0, "RPBE": -0.01}, "supercell": [[0.0, 13.1459, 0.0], [-7.59, 6.573, -8.9986], [-7.59, -6.573, 8.9986]], "perfect crystal, in r²SCAN": {"Al": {}, "Re": {}}, "forms, with energies over each method's lowest": [{"form": 1, "energy, eV": {"r²SCAN": 0.0, "PBEsol": 0.02, "RPBE": 0.01}, "in r²SCAN": {"parts": [{"part": "Al vacancy", "site's multiplicity and symmetry": "8, m..", "neighbours": {"Al": "1 at 2.32, 1 at 2.39, 2 at 2.78, 4 at 2.87, 2 at 2.92", "Re": "1 at 2.57"}, "neighbours in the perfect cell": {"Al": "1 at 2.51, 1 at 2.69, 2 at 2.76, 2 at 2.90, 2 at 2.95, 2 at 2.96", "Re": "1 at 2.52"}}, {"part": "Re on Al's site", "site's multiplicity and symmetry": "8, m..", "neighbours": {"Al": "1 at 2.46, 2 at 2.66, 1 at 2.73, 2 at 2.80, 2 at 2.90, 2 at 2.95, 2 at 3.23", "Re": "1 at 2.68"}}], "the parts' distances from each other, from an antisite's lattice site": [5.16], "structure": {"elements, in order": "Al94Re17", "positions": [[-8.9051, 9.905, 0.0341], [-6.2729, -3.2551, 4.528], [-6.275, 9.9037, 0.0341], [-8.907, -3.2548, 4.5279], [-7.5901, 12.3392, 1.2062], [-7.5901, -5.7401, 7.9305], [-6.2444, 7.8728, 2.2966], [-8.9569, -1.3128, 6.7525], [-8.9358, 7.8728, 2.295], [-6.2233, -1.3128, 6.7525], [-8.9147, 3.294, 0.0016], [-6.2592, 3.1539, 4.4846], [-6.2653, 3.293, 0.0017], [-8.9208, 3.1541, 4.4844], [-7.59, 0.7867, 5.2251], [-7.5898, 5.7125, 0.9413], [-7.5902, 0.8875, 8.016], [-7.5901, 5.5801, 3.6923], [-6.2237, 1.3382, 2.2665], [-8.9216, 5.3139, 6.5456], [-8.9563, 1.3382, 2.2664], [-6.2585, 5.3142, 6.5461], [-5.1295, 6.5368, 0.0124], [-10.0648, 13.1532, -4.5052], [-2.4726, 6.6021, -0.0007], [-5.1551, 6.7084, 4.5155], [-11.4224, 10.7515, -3.6324], [-3.8294, 8.9953, 0.8909], [-11.4073, 10.7025, -0.9556], [-3.7505, 9.043, 3.5435], [-2.4236, 4.6662, 2.2344], [-12.8176, 1.8681, -2.292], [-5.1701, 4.6473, 2.2926], [-10.0133, 1.9149, -2.2193], [-1.3188, 9.8727, -0.0284], [-6.2688, 3.2869, -4.5007], [-13.8614, 9.8721, -0.0284], [-8.9111, 3.2866, -4.5008], [-7.5899, 13.9735, -3.5463], [-7.5899, 18.8974, -8.1159], [-7.5902, 0.8148, -0.8493], [-7.5902, 5.7192, -5.433], [-6.2179, 14.5318, -6.7694], [-8.9573, 5.1888, -2.2402], [-8.962, 14.5319, -6.7697], [-6.2228, 5.1888, -2.2396], [-5.1337, -0.0434, 0.0189], [-10.066, 6.5445, -4.4966], [-2.4692, -0.0037, -0.0369], [-5.1393, 0.0665, 4.5039], [-11.4014, 4.1221, -3.5543], [-3.8252, 2.4206, 0.9281], [-11.4081, 4.1487, -0.8929], [-3.761, 2.4104, 3.5951], [-2.4333, 11.2183, 2.2121], [-12.7725, 8.4888, -2.2534], [-5.2266, 11.246, 2.3343], [-10.0135, 8.492, -2.2258], [-1.3241, 3.2712, 0.0148], [-6.2638, 9.8701, -4.4837], [-13.8559, 3.2706, 0.0148], [-8.9163, 9.8696, -4.4838], [-7.5899, 7.4278, -3.5856], [-7.5899, 12.2939, -8.1246], [-7.5903, 7.4045, -0.9124], [-7.5901, 12.3193, -5.439], [-6.2158, 7.9526, -6.7213], [-8.9627, 11.7611, -2.2473], [-8.964, 7.9525, -6.7217], [-6.2174, 11.761, -2.247], [-12.7075, 6.6025, -0.0007], [-10.0247, 6.709, 4.5154], [-10.0507, 6.5356, 0.0123], [-5.1152, 13.1527, -4.5053], [-3.7575, 10.752, -3.633], [-11.3503, 8.9951, 0.8908], [-3.7733, 10.7022, -0.9559], [-11.4293, 9.043, 3.5435], [-10.0098, 4.6474, 2.2932], [-5.1669, 1.9147, -2.2195], [-12.7563, 4.666, 2.2344], [-2.3628, 1.8684, -2.2916], [-12.7107, -0.0028, -0.037], [-10.0407, 0.0662, 4.504], [-10.0463, -0.0443, 0.019], [-5.114, 6.5442, -4.4967], [-3.7782, 4.1221, -3.5542], [-11.3545, 2.4209, 0.9284], [-3.7721, 4.1491, -0.8925], [-11.4192, 2.4101, 3.5955], [-9.9533, 11.2459, 2.3351], [-5.1667, 8.4921, -2.2263], [-12.7466, 11.2184, 2.2115], [-2.4077, 8.4888, -2.2534], [-7.59, 10.0544, 2.3049], [-7.5901, -3.487, 6.8058], [-7.5899, 3.5541, 2.2436], [-7.5902, 3.0449, 6.7264], [-3.8089, 6.8656, 2.2607], [-11.3578, 12.859, -2.2583], [-7.5899, 16.7366, -6.77], [-7.59, 2.9774, -2.2499], [-3.7822, 0.276, 2.2472], [-11.3757, 6.2866, -2.2445], [-7.59, 10.1566, -6.7373], [-7.5902, 9.5612, -2.2255], [-11.3711, 6.8656, 2.2607], [-3.8223, 12.859, -2.2582], [-11.3977, 0.276, 2.2472], [-3.8046, 6.2867, -2.2445], [-7.5899, 7.5136, 5.2072]]}}}, {"form": 2, "energy, eV": {"r²SCAN": 0.01, "PBEsol": 0.0, "RPBE": 0.0}, "in r²SCAN": {"parts": [{"part": "Al vacancy", "site's multiplicity and symmetry": "8, m.."}, {"part": "Re on Al's site", "site's multiplicity and symmetry": "8, m.."}], "the parts' distances from each other, from an antisite's lattice site": [4.48]}}, {"form": 3, "energy, eV": {"r²SCAN": 0.05, "PBEsol": 0.02, "RPBE": 0.02}, "in r²SCAN": {"parts": [{"part": "Al vacancy", "site's multiplicity and symmetry": "8, m.."}, {"part": "Re on Al's site", "site's multiplicity and symmetry": "8, m.."}], "the parts' distances from each other, from an antisite's lattice site": [5.7]}}, {"form": 4, "energy, eV": {"r²SCAN": 0.11, "PBEsol": 0.06, "RPBE": 0.07}, "in r²SCAN": {"parts": [{"part": "Al vacancy", "site's multiplicity and symmetry": "8, m.."}, {"part": "Re on Al's site", "site's multiplicity and symmetry": "8, m.."}], "the parts' distances from each other, from an antisite's lattice site": [4.82], "other atoms far off any site, with that distance": [["Al", 0.95]]}}], "hops, with energies likewise": [], "directions": {"along a": "The search found no route that advances without end.", "along b": "The search found no route that advances without end.", "along c": "The search found no route that advances without end."}, "for reference, copper's vacancy, calculated alike": {"migration barrier, eV": {"r²SCAN": 0.81, "PBEsol": 0.82, "RPBE": 0.69}, "activation energy, with its formation, eV": {"r²SCAN": 1.96, "PBEsol": 2.07, "RPBE": 1.68}}, "run_times": ["r²SCAN relaxation of the crystal, and its stresses in each functional, in our DFT code (14 atoms): 154 s on 16 vCPUs (Intel Xeon).", "r²SCAN relaxation in our DFT code, 6 runs (111 to 112 atoms): 28 to 94 s each on 16 vCPUs (AMD EPYC, Intel Xeon, Intel Xeon 6975P-C).", "r²SCAN single point, with a search for lower electronic states, in our DFT code (112 atoms): 26 s on one H100.", "PBEsol single point, with a search for lower electronic states, in our DFT code (112 atoms): 12 s on one H100.", "RPBE single point, with a search for lower electronic states, in our DFT code (112 atoms): 12 s on one H100.", "r²SCAN vibrations in our DFT code, 2 runs (112 atoms): 17 s each on one H100.", "search for forms and paths on a learned potential (111 atoms): 8,682 s on 16 vCPUs (Intel Xeon).", "r²SCAN single points on proposed structures in our DFT code, 2 runs (111 atoms): 58 to 151 s each on 16 vCPUs (AMD EPYC).", "r²SCAN single point, with a search for lower electronic states, in our DFT code, 4 runs (111 atoms): 167 to 676 s each on 16 vCPUs (Intel Xeon).", "PBEsol single point, with a search for lower electronic states, in our DFT code, 4 runs (111 atoms): 71 to 123 s each on 16 vCPUs (Intel Xeon, Intel Xeon 6975P-C).", "RPBE single point, with a search for lower electronic states, in our DFT code, 4 runs (111 atoms): 81 to 173 s each on 16 vCPUs (AMD EPYC, AMD EPYC 9755).", "r²SCAN vibrations, for some of the atoms, in our DFT code, 5 runs (111 atoms): 56 to 66 s each on one H100."]}